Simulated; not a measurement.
{"series": "Pairs of Y on a site of Hf with a defect on a site of O in polar Hf0.5Zr0.5O2 with its cations ordered, at the charge -2", "what_changes": "the partner", "about": "These values are gathered from the members' own records, and the series may have further members that aren't given here. A pair of members is compared in the methods that have both. The methods disagree on it if two put it in opposite orders, each by more than any stated margin, and it's otherwise too close to tell if one is within that margin. Signs are counted likewise. A percentage is null where the mean size is within the margin. Agreement between methods doesn't show that they're right.", "quantities": [{"quantity": "the relaxation volume with the Fermi level tied to the valence band's edge, in Å³", "methods_and_checks": ["Plane-wave PAW DFT, from supercells' stresses, with each method on its own lattice. Against measurements, and as a share of their mean size, HSE06 missed the volumes of 12 dopants in Si, Ge, GaAs and diamond by 20% on average, the pressure shifts of 16 levels in Si, Ge, GaAs and InP by 19%, and the traceless dipoles of 6 defects in Si and diamond by 26%, with every clear sign right. Most of those levels' shifts are largely the band's own. No other host was checked, and so no oxide or nitride."], "members": [{"member": "C on a site of O", "note": "In the search this pair lay above its separated parts at every Fermi level, so it isn't bound, and would last only while they can't move.", "HSE06": 13.5, "DD-r²SCAN": 13.9, "r²SCAN": 13.9}, {"member": "F on a site of O", "HSE06": 11.5, "DD-r²SCAN": 11.6, "r²SCAN": 11.7}], "agreement": {"margin": 0.7, "all methods": {"on_each_member's_sign": {"agree": 2, "disagree": 0}, "on_each_pair's_order": {"agree": 1, "disagree": 0}}, "DD-r²SCAN against HSE06": {"on_each_member's_sign": {"agree": 2, "disagree": 0}, "on_each_pair's_order": {"agree": 1, "disagree": 0}, "mean_difference": 0.25, "mean_absolute_difference_as_percent_of_the_mean_size": 2.0, "mean_absolute_difference_in_changes_between_members_as_percent_of_their_mean_size": 15.0}, "r²SCAN against HSE06": {"on_each_member's_sign": {"agree": 2, "disagree": 0}, "on_each_pair's_order": {"agree": 1, "disagree": 0}, "mean_difference": 0.3, "mean_absolute_difference_as_percent_of_the_mean_size": 2.4, "mean_absolute_difference_in_changes_between_members_as_percent_of_their_mean_size": 10.0}}}]}